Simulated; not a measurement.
{"material": "Fm-3m PbS(100) on Pnma Sb₂Se₃(100)", "family": "junctions of semiconductors and insulators", "design": {"substrate": "Sb2Se3", "film": "PbS", "fit": 1}, "method": "One abrupt interface between two stoichiometric slabs in vacuum, at 0 K, with the film strained to the substrate. Indices are on the axes of each space group's standard setting. Each crystal was relaxed beforehand in r²SCAN+rVV10 in VASP. The learned potential PET-MAD ranked its faces and endings, and with D3 chose the arrangement, and but for magnetic metals and some other magnets set the film's thinning and inner displacements and each slab's far face, which DFT holds as they are. r²SCAN+rVV10 in our DFT code (PAW, 480 eV, dipole correction) relaxed up to 6 Å on each side of the interface, and the same atoms of each slab alone, for up to three pairs of endings. The values are those of the pair with the highest work of separation less the cost of its two cuts, which is the potential's less what the bare slabs gain in DFT. Band edges are those of the unstrained bulk crystals in HSE06, plus any spin–orbit shift, lined up by the atoms' potentials in each slab's middle, and followed to the interface along any field there. The spin–orbit shifts of PbS are HSE06's own, on that build. They're how far the whole zone's edges move, against the mean potential, when the coupling is turned on. The spin–orbit shifts of Sb₂Se₃ are from r²SCAN in VASP.", "check_against_measurements": {"summary": "The valence offsets were compared with published measurements on 103 pairs, whatever face was measured, and the conduction offsets on 40, many of them derived from measured gaps. They were 0.91 and 0.93 eV off (root mean square). Half of the valence offsets were within 0.38 eV, but 19 missed by over 1 eV, and the worst by 3.9 eV. Sorted afterwards, those with a face that is said to be made neutral by a partly filled plane, or with a warning of a field, did no better than predicting no change, and those with a gap of over 6 eV were about 1.2 eV off. The work and the dipole are unchecked. About a fifth of the library was added after this comparison: most of its magnets, ordered alloys and semimetals, every crystal of over 24 atoms, and those with Pr, Nd or a noble gas.", "properties": {"valence offset": {"bar": "missed, with a mean error in a change of 0.92 eV, against a bar of 0.35 and 1.76 for predicting no change", "least_change_taken_as_resolved": "0.95 eV"}, "conduction offset": {"bar": "missed, with a mean error in a change of 0.70 eV, against a bar of 0.35 and 1.42 for predicting no change", "least_change_taken_as_resolved": "0.95 eV"}}}, "known_limit": "Our DFT code often warns that a k-mesh, which is shifted off Γ, lacks the crystal's symmetry. For 107 bulk crystals with that warning, the HSE06 gaps were within 0.1 eV of VASP's. Its effect on the slabs is untested.", "warnings": ["Nothing tests how far the two crystals would react in time, or whether this interface could be grown. Other faces, endings or oxygen contents can give very different values."], "caution": "Some of these results are doubtful; see the notes after them.", "substrate": {"formula": "Sb2Se3", "space_group": "Pnma", "lattice_lengths_A": [11.993, 3.991, 11.636], "face": "(100)", "cells_in_the_ending": 1, "outer_planes_before_relaxing": "Se, SbSe at 0.9 Å, SbSe at 2.0 Å, SbSe at 3.0 Å", "on_the_relaxed_bare_face": "each element's outermost atom lies at a depth of 0.0 Å for Se and 0.9 Å for Sb", "hse06_gap_eV": 1.34, "r2scan_rvv10_gap_without_spin_orbit_coupling_eV": 1.12, "spin_orbit_coupling_included": true, "bare_ionisation_energy_eV": 5.47, "bare_electron_affinity_eV": 4.13}, "film": {"formula": "PbS", "space_group": "Fm-3m", "lattice_lengths_A": [5.944, 5.944, 5.944], "face": "(100)", "cells_in_the_ending": 1, "outer_planes_before_relaxing": "PbS, PbS at 3.0 Å", "on_the_relaxed_bare_face": "each element's outermost atom lies at a depth of 0.0 Å for Pb and 0.0 Å for S", "note": "The lattice lengths are the unstrained crystal's, and the bare levels the strained film's.", "hse06_gap_eV": 0.3, "r2scan_rvv10_gap_without_spin_orbit_coupling_eV": 0.59, "spin_orbit_coupling_included": true, "bare_ionisation_energy_eV": 4.41, "bare_electron_affinity_eV": 4.11}, "fit": "8 cells of PbS(100) on 3 of Sb₂Se₃(100), with [010] along [001], in 139.3 Å² and 248 atoms; the film is strained by +0.7% and −2.1% in the plane and +0.4% along its normal", "values": {"valence_offset_eV": 1.06, "conduction_offset_eV": 0.02, "work_of_separation_J_per_m2": 0.29, "shortest_distance_across_A": 3.23, "interface_dipole_eV": -0.01, "alignment": "between types I and II, as the two conduction edges are nearly level"}, "standard_errors": {}, "definitions": {"valence_offset_eV": "The film's valence edge less the substrate's.", "conduction_offset_eV": "The film's conduction edge less the substrate's.", "work_of_separation_J_per_m2": "The energy to part the interface into two relaxed slabs, with the film still strained.", "shortest_distance_across_A": "The shortest distance between an atom of the substrate and one of the film.", "interface_dipole_eV": "How far joining raises the film's levels against the substrate's, from where a common vacuum level puts them."}, "search": ["the learned potential PET-MAD, with D3's dispersion, relaxed 32 placings, and has a work of separation of 0.32 J/m² for this one", "Sb₂Se₃ ends, before relaxing and in one cell of its face, in Se, SbSe at 0.9 Å, SbSe at 2.0 Å, SbSe at 3.0 Å", "PbS ends, before relaxing and in one cell of its face, in PbS, PbS at 3.0 Å"], "other_endings": [], "bonding": "shortest distance across 3.23 Å (Pb–Se, the film's atom first); contacts within 1.17 times their covalent radii and 0.7 Å of both atoms' shortest: none", "structure": {"cell_A": [[0.0, 11.636, 0.0], [-11.974, 0.0, 0.0], [0.0, 0.0, 60.48]], "symbols": "Se Sb Se Se Sb Sb Se Se Sb Se Se Sb Se Se Sb Sb Se Se Sb Se Se Sb Se Se Sb Sb Se Se Sb Se Se Sb Se Se Sb Sb Se Se Sb Se Se Sb Se Se Sb Sb Se Se Sb Se Se Sb Se Se Sb Sb Se Se Sb Se Se Sb Se Se Sb Sb Se Se Sb Se Se Sb Se Se Sb Sb Se Se Sb Se Se Sb Se Se Sb Sb Se Se Sb Se Se Sb Se Se Sb Sb Se Se Sb Se Se Sb Se Se Sb Sb Se Se Sb Se Se Sb Se Se Sb Sb Se Se Sb Se Pb S Pb S Pb S Pb S Pb S Pb S Pb S Pb S Pb S Pb S Pb S Pb S Pb S Pb S Pb S Pb S Pb S Pb S Pb S Pb S Pb S Pb S Pb S Pb S Pb S Pb S Pb S Pb S Pb S Pb S Pb S Pb S Pb S Pb S Pb S Pb S Pb S Pb S Pb S Pb S Pb S Pb S Pb S Pb S Pb S Pb S Pb S Pb S Pb S Pb S Pb S Pb S Pb S Pb S Pb S Pb S Pb S Pb S Pb S Pb S Pb S Pb S Pb S Pb S", "substrate_atoms": 120, "positions_from_the_learned_potential_A": [[-6.99, 2.22, 6.85], [-5.0, 0.53, 7.73], [-5.0, 5.28, 7.67], [-6.99, 10.08, 8.85], [-6.99, 4.04, 8.92], [-4.99, 7.88, 9.83], [-4.99, 1.49, 10.1], [-6.99, 6.42, 10.94], [-6.99, 11.21, 11.18], [-4.99, 9.39, 12.0], [-6.99, 3.57, 12.96], [-4.99, 5.38, 13.74], [-4.99, 0.63, 13.95], [-6.99, 7.3, 14.84], [-6.99, 2.0, 15.12], [-4.99, 9.64, 15.84], [-4.99, 4.33, 16.12], [-6.99, 11.0, 17.01], [-6.99, 6.26, 17.22], [-4.99, 8.07, 18.0], [-6.99, 2.25, 18.95], [-4.99, 0.44, 19.73], [-4.99, 5.18, 19.95], [-6.99, 10.15, 20.84], [-6.99, 3.82, 21.12], [-4.99, 7.81, 21.83], [-4.99, 1.49, 22.12], [-6.99, 6.45, 23.0], [-6.99, 11.2, 23.22], [-4.99, 9.39, 24.0], [-6.99, 3.58, 24.94], [-4.99, 5.43, 25.69], [-5.0, 0.64, 26.0], [-6.97, 7.29, 26.81], [-6.95, 2.1, 27.11], [-4.99, 9.87, 27.95], [-4.95, 4.31, 28.07], [-6.99, 11.09, 29.27], [-6.98, 6.26, 29.18], [-4.97, 8.03, 29.94], [-3.0, 2.22, 6.85], [-1.01, 0.53, 7.73], [-1.0, 5.28, 7.67], [-2.99, 10.08, 8.85], [-3.0, 4.04, 8.92], [-1.0, 7.88, 9.83], [-1.0, 1.49, 10.1], [-3.0, 6.42, 10.94], [-3.0, 11.21, 11.18], [-1.0, 9.39, 12.0], [-2.99, 3.57, 12.96], [-1.0, 5.38, 13.74], [-1.0, 0.63, 13.95], [-2.99, 7.3, 14.84], [-2.99, 2.0, 15.12], [-1.0, 9.64, 15.84], [-1.0, 4.33, 16.12], [-2.99, 11.0, 17.01], [-2.99, 6.26, 17.22], [-1.0, 8.07, 18.0], [-2.99, 2.25, 18.95], [-1.0, 0.44, 19.73], [-1.0, 5.18, 19.95], [-2.99, 10.15, 20.84], [-2.99, 3.82, 21.12], [-1.0, 7.81, 21.83], [-1.0, 1.49, 22.12], [-2.99, 6.45, 23.0], [-2.99, 11.2, 23.22], [-1.0, 9.39, 24.0], [-2.99, 3.58, 24.91], [-0.98, 5.43, 25.7], [-0.97, 0.64, 26.0], [-2.98, 7.32, 26.77], [-2.99, 2.08, 27.08], [-0.99, 9.87, 27.95], [-1.01, 4.3, 28.07], [-2.99, 11.12, 29.2], [-2.99, 6.24, 29.1], [-1.0, 8.04, 29.93], [-10.98, 2.22, 6.85], [-8.99, 0.53, 7.73], [-8.99, 5.28, 7.67], [-10.98, 10.08, 8.85], [-10.98, 4.04, 8.92], [-8.99, 7.88, 9.83], [-8.98, 1.49, 10.1], [-10.98, 6.42, 10.94], [-10.98, 11.21, 11.18], [-8.98, 9.39, 12.0], [-10.98, 3.57, 12.96], [-8.98, 5.38, 13.74], [-8.98, 0.63, 13.95], [-10.98, 7.3, 14.84], [-10.98, 2.0, 15.12], [-8.98, 9.64, 15.84], [-8.98, 4.33, 16.12], [-10.98, 11.0, 17.01], [-10.98, 6.26, 17.22], [-8.98, 8.07, 18.0], [-10.98, 2.25, 18.95], [-8.98, 0.44, 19.73], [-8.98, 5.18, 19.95], [-10.98, 10.15, 20.84], [-10.98, 3.82, 21.12], [-8.98, 7.81, 21.83], [-8.98, 1.49, 22.12], [-10.98, 6.45, 23.0], [-10.98, 11.2, 23.22], [-8.98, 9.39, 24.0], [-10.95, 3.58, 24.93], [-8.97, 5.46, 25.73], [-8.97, 0.61, 26.05], [-10.98, 7.29, 26.81], [-10.99, 2.1, 27.11], [-8.98, 9.96, 27.93], [-8.97, 4.33, 28.09], [-10.96, 11.09, 29.27], [-10.98, 6.26, 29.18], [-8.98, 7.95, 29.95], [-6.01, 6.65, 53.63], [-8.99, 6.65, 53.57], [-9.0, 6.65, 50.79], [-6.0, 6.65, 50.84], [-6.01, 6.65, 47.68], [-9.0, 6.65, 47.68], [-9.0, 6.65, 44.7], [-6.01, 6.65, 44.7], [-6.01, 6.65, 41.71], [-9.0, 6.65, 41.71], [-9.0, 6.65, 38.73], [-6.01, 6.65, 38.73], [-6.01, 6.66, 35.65], [-8.99, 6.66, 35.73], [-9.02, 6.68, 32.87], [-6.01, 6.61, 32.9], [-6.01, 0.83, 53.63], [-8.99, 0.83, 53.57], [-9.0, 0.83, 50.79], [-6.0, 0.83, 50.84], [-6.01, 0.83, 47.68], [-9.0, 0.83, 47.68], [-9.0, 0.83, 44.7], [-6.01, 0.83, 44.7], [-6.01, 0.83, 41.71], [-9.0, 0.83, 41.71], [-9.0, 0.83, 38.73], [-6.01, 0.83, 38.73], [-5.99, 0.81, 35.59], [-8.99, 0.86, 35.54], [-9.05, 0.81, 32.72], [-5.95, 0.82, 32.83], [-3.02, 3.74, 53.63], [-6.0, 3.74, 53.57], [-6.0, 3.74, 50.79], [-3.01, 3.74, 50.84], [-3.01, 3.74, 47.68], [-6.01, 3.74, 47.68], [-6.01, 3.74, 44.7], [-3.01, 3.74, 44.7], [-3.01, 3.74, 41.71], [-6.01, 3.74, 41.71], [-6.01, 3.74, 38.73], [-3.01, 3.74, 38.73], [-3.01, 3.74, 35.57], [-6.0, 3.73, 35.55], [-6.02, 3.73, 32.75], [-3.01, 3.76, 32.8], [-0.02, 6.65, 53.63], [-3.0, 6.65, 53.57], [-3.01, 6.65, 50.79], [-0.01, 6.65, 50.84], [-0.02, 6.65, 47.68], [-3.01, 6.65, 47.68], [-3.01, 6.65, 44.7], [-0.02, 6.65, 44.7], [-0.02, 6.65, 41.71], [-3.01, 6.65, 41.71], [-3.01, 6.65, 38.73], [-0.02, 6.65, 38.73], [-0.01, 6.66, 35.64], [-3.01, 6.65, 35.58], [-3.04, 6.68, 32.78], [-11.94, 6.62, 32.89], [-3.02, 9.55, 53.63], [-6.0, 9.56, 53.57], [-6.0, 9.56, 50.79], [-3.01, 9.56, 50.84], [-3.01, 9.56, 47.68], [-6.01, 9.56, 47.68], [-6.01, 9.56, 44.7], [-3.01, 9.56, 44.7], [-3.01, 9.56, 41.71], [-6.01, 9.56, 41.71], [-6.01, 9.56, 38.73], [-3.01, 9.56, 38.73], [-3.01, 9.57, 35.63], [-5.99, 9.55, 35.61], [-6.06, 9.56, 32.7], [-2.98, 9.57, 32.91], [-0.02, 0.83, 53.63], [-3.0, 0.83, 53.57], [-3.01, 0.83, 50.79], [-0.01, 0.83, 50.84], [-0.02, 0.83, 47.68], [-3.01, 0.83, 47.68], [-3.01, 0.83, 44.7], [-0.02, 0.83, 44.7], [-0.02, 0.83, 41.71], [-3.01, 0.83, 41.71], [-3.01, 0.83, 38.73], [-0.02, 0.83, 38.73], [-0.02, 0.81, 35.59], [-3.0, 0.84, 35.56], [-3.05, 0.79, 32.7], [-11.95, 0.83, 32.83], [-9.0, 3.74, 53.63], [-0.01, 3.74, 53.57], [-0.02, 3.74, 50.79], [-8.99, 3.74, 50.84], [-9.0, 3.74, 47.68], [-0.02, 3.74, 47.68], [-0.02, 3.74, 44.7], [-9.0, 3.74, 44.7], [-9.0, 3.74, 41.71], [-0.02, 3.74, 41.71], [-0.02, 3.74, 38.73], [-9.0, 3.74, 38.73], [-8.99, 3.74, 35.58], [-0.01, 3.73, 35.55], [-0.03, 3.73, 32.75], [-8.99, 3.76, 32.8], [-9.0, 9.55, 53.63], [-0.01, 9.56, 53.57], [-0.02, 9.56, 50.79], [-8.99, 9.56, 50.84], [-9.0, 9.56, 47.68], [-0.02, 9.56, 47.68], [-0.02, 9.56, 44.7], [-9.0, 9.56, 44.7], [-9.0, 9.56, 41.71], [-0.02, 9.56, 41.71], [-0.02, 9.56, 38.73], [-9.0, 9.56, 38.73], [-9.0, 9.59, 35.67], [-0.01, 9.55, 35.62], [-0.04, 9.55, 32.7], [-8.97, 9.61, 32.96]], "relaxed_positions_A": [[-6.99, 2.22, 6.85], [-5.0, 0.53, 7.73], [-5.0, 5.28, 7.67], [-6.99, 10.08, 8.85], [-6.99, 4.04, 8.92], [-4.99, 7.88, 9.83], [-4.99, 1.49, 10.1], [-6.99, 6.42, 10.94], [-6.99, 11.21, 11.18], [-4.99, 9.39, 12.0], [-6.99, 3.57, 12.96], [-4.99, 5.38, 13.74], [-4.99, 0.63, 13.95], [-6.99, 7.3, 14.84], [-6.99, 2.0, 15.12], [-4.99, 9.64, 15.84], [-4.99, 4.33, 16.12], [-6.99, 11.0, 17.01], [-6.99, 6.26, 17.22], [-4.99, 8.07, 18.0], [-6.99, 2.25, 18.95], [-4.99, 0.44, 19.73], [-4.99, 5.18, 19.95], [-6.99, 10.15, 20.84], [-6.99, 3.82, 21.12], [-4.99, 7.81, 21.83], [-4.99, 1.49, 22.12], [-6.99, 6.45, 23.0], [-6.99, 11.2, 23.22], [-4.99, 9.39, 24.0], [-6.99, 3.57, 24.93], [-4.99, 5.4, 25.71], [-5.0, 0.65, 25.96], [-6.96, 7.28, 26.83], [-6.97, 2.08, 27.1], [-4.99, 9.84, 27.9], [-4.97, 4.3, 28.08], [-6.98, 11.06, 29.22], [-6.97, 6.32, 29.23], [-4.97, 8.07, 29.93], [-3.0, 2.22, 6.85], [-1.01, 0.53, 7.73], [-1.0, 5.28, 7.67], [-2.99, 10.08, 8.85], [-3.0, 4.04, 8.92], [-1.0, 7.88, 9.83], [-1.0, 1.49, 10.1], [-3.0, 6.42, 10.94], [-3.0, 11.21, 11.18], [-1.0, 9.39, 12.0], [-2.99, 3.57, 12.96], [-1.0, 5.38, 13.74], [-1.0, 0.63, 13.95], [-2.99, 7.3, 14.84], [-2.99, 2.0, 15.12], [-1.0, 9.64, 15.84], [-1.0, 4.33, 16.12], [-2.99, 11.0, 17.01], [-2.99, 6.26, 17.22], [-1.0, 8.07, 18.0], [-2.99, 2.25, 18.95], [-1.0, 0.44, 19.73], [-1.0, 5.18, 19.95], [-2.99, 10.15, 20.84], [-2.99, 3.82, 21.12], [-1.0, 7.81, 21.83], [-1.0, 1.49, 22.12], [-2.99, 6.45, 23.0], [-2.99, 11.2, 23.22], [-1.0, 9.39, 24.0], [-2.99, 3.56, 24.9], [-0.98, 5.4, 25.71], [-0.98, 0.65, 25.96], [-2.99, 7.3, 26.77], [-2.99, 2.05, 27.07], [-0.98, 9.84, 27.9], [-1.01, 4.3, 28.08], [-2.99, 11.1, 29.14], [-2.99, 6.26, 29.12], [-1.01, 8.07, 29.93], [-10.98, 2.22, 6.85], [-8.99, 0.53, 7.73], [-8.99, 5.28, 7.67], [-10.98, 10.08, 8.85], [-10.98, 4.04, 8.92], [-8.99, 7.88, 9.83], [-8.98, 1.49, 10.1], [-10.98, 6.42, 10.94], [-10.98, 11.21, 11.18], [-8.98, 9.39, 12.0], [-10.98, 3.57, 12.96], [-8.98, 5.38, 13.74], [-8.98, 0.63, 13.95], [-10.98, 7.3, 14.84], [-10.98, 2.0, 15.12], [-8.98, 9.64, 15.84], [-8.98, 4.33, 16.12], [-10.98, 11.0, 17.01], [-10.98, 6.26, 17.22], [-8.98, 8.07, 18.0], [-10.98, 2.25, 18.95], [-8.98, 0.44, 19.73], [-8.98, 5.18, 19.95], [-10.98, 10.15, 20.84], [-10.98, 3.82, 21.12], [-8.98, 7.81, 21.83], [-8.98, 1.49, 22.12], [-10.98, 6.45, 23.0], [-10.98, 11.2, 23.22], [-8.98, 9.39, 24.0], [-10.96, 3.57, 24.94], [-8.97, 5.44, 25.76], [-8.97, 0.63, 26.01], [-10.99, 7.28, 26.82], [-10.98, 2.08, 27.1], [-8.98, 9.9, 27.9], [-8.98, 4.31, 28.1], [-10.97, 11.06, 29.22], [-10.98, 6.31, 29.23], [-8.98, 8.02, 29.95], [-6.0, 6.65, 53.57], [-8.98, 6.65, 53.52], [-8.98, 6.65, 50.74], [-5.99, 6.65, 50.79], [-5.99, 6.66, 47.63], [-8.99, 6.66, 47.63], [-8.99, 6.66, 44.65], [-5.99, 6.66, 44.65], [-5.99, 6.66, 41.66], [-8.99, 6.66, 41.66], [-8.99, 6.66, 38.68], [-5.99, 6.66, 38.68], [-6.01, 6.66, 35.64], [-8.99, 6.67, 35.68], [-9.03, 6.66, 32.88], [-6.0, 6.62, 32.83], [-6.0, 0.83, 53.57], [-8.98, 0.83, 53.52], [-8.98, 0.84, 50.74], [-5.99, 0.83, 50.79], [-5.99, 0.84, 47.63], [-8.99, 0.84, 47.63], [-8.99, 0.84, 44.65], [-5.99, 0.84, 44.65], [-5.99, 0.84, 41.66], [-8.99, 0.84, 41.66], [-8.99, 0.84, 38.68], [-5.99, 0.84, 38.68], [-6.0, 0.82, 35.58], [-8.99, 0.86, 35.53], [-9.05, 0.82, 32.7], [-5.96, 0.83, 32.78], [-3.0, 3.74, 53.57], [-5.98, 3.74, 53.52], [-5.99, 3.74, 50.74], [-2.99, 3.74, 50.79], [-3.0, 3.75, 47.63], [-5.99, 3.75, 47.63], [-5.99, 3.75, 44.65], [-3.0, 3.75, 44.65], [-3.0, 3.75, 41.66], [-5.99, 3.75, 41.66], [-5.99, 3.75, 38.68], [-3.0, 3.75, 38.68], [-3.01, 3.73, 35.56], [-5.99, 3.74, 35.54], [-6.05, 3.73, 32.73], [-2.97, 3.76, 32.74], [-0.01, 6.65, 53.57], [-2.99, 6.65, 53.52], [-3.0, 6.65, 50.74], [-0.0, 6.65, 50.79], [-0.01, 6.66, 47.63], [-3.0, 6.66, 47.63], [-3.0, 6.66, 44.65], [-0.01, 6.66, 44.65], [-0.01, 6.66, 41.66], [-3.0, 6.66, 41.66], [-3.0, 6.66, 38.68], [-0.01, 6.66, 38.68], [-0.02, 6.66, 35.63], [-3.0, 6.65, 35.57], [-3.06, 6.68, 32.8], [-11.93, 6.63, 32.83], [-3.0, 9.56, 53.57], [-5.98, 9.56, 53.52], [-5.99, 9.56, 50.74], [-2.99, 9.56, 50.79], [-3.0, 9.56, 47.63], [-5.99, 9.56, 47.63], [-5.99, 9.56, 44.65], [-3.0, 9.56, 44.65], [-3.0, 9.56, 41.66], [-5.99, 9.56, 41.66], [-5.99, 9.56, 38.68], [-3.0, 9.56, 38.68], [-3.01, 9.58, 35.62], [-5.99, 9.55, 35.58], [-6.07, 9.58, 32.73], [-2.98, 9.57, 32.86], [-0.01, 0.83, 53.57], [-2.99, 0.83, 53.52], [-3.0, 0.84, 50.74], [-0.0, 0.83, 50.79], [-0.01, 0.84, 47.63], [-3.0, 0.84, 47.63], [-3.0, 0.84, 44.65], [-0.01, 0.84, 44.65], [-0.01, 0.84, 41.66], [-3.0, 0.84, 41.66], [-3.0, 0.84, 38.68], [-0.01, 0.84, 38.68], [-0.02, 0.82, 35.58], [-3.0, 0.84, 35.53], [-3.05, 0.81, 32.7], [-11.96, 0.83, 32.78], [-8.99, 3.74, 53.57], [0.0, 3.74, 53.52], [-0.0, 3.74, 50.74], [-8.98, 3.74, 50.79], [-8.99, 3.75, 47.63], [-0.01, 3.75, 47.63], [-0.01, 3.75, 44.65], [-8.99, 3.75, 44.65], [-8.99, 3.75, 41.66], [-0.01, 3.75, 41.66], [-0.01, 3.75, 38.68], [-8.99, 3.75, 38.68], [-9.0, 3.74, 35.58], [-0.01, 3.74, 35.54], [-0.06, 3.73, 32.73], [-8.96, 3.77, 32.75], [-8.99, 9.56, 53.57], [0.0, 9.56, 53.52], [-0.0, 9.56, 50.74], [-8.98, 9.56, 50.79], [-8.99, 9.56, 47.63], [-0.01, 9.56, 47.63], [-0.01, 9.56, 44.65], [-8.99, 9.56, 44.65], [-8.99, 9.56, 41.66], [-0.01, 9.56, 41.66], [-0.01, 9.56, 38.68], [-8.99, 9.56, 38.68], [-9.0, 9.59, 35.66], [-0.01, 9.55, 35.59], [-0.04, 9.57, 32.73], [-8.97, 9.61, 32.92]], "largest_force_eV_per_A": 0.03}, "notes_on_the_results": {"warnings": ["Spin–orbit coupling may close or invert PbS's gap, so its edges may be out by a few tenths of an eV.", "The comparison with measurements had no search of the whole zone, and took every spin–orbit shift from r²SCAN, so it doesn't test how the edges of PbS are found here."]}, "run_times": ["structure search with the learned potential PET-MAD and D3 (248 atoms): 345 s on 16 vCPUs (AMD EPYC).", "r²SCAN+rVV10 potentials and edges of a bulk crystal in our DFT code, 2 runs (2 to 20 atoms): 5 to 27 s each on 16 vCPUs (AMD EPYC).", "HSE06 band edges of a bulk crystal in our DFT code, 2 runs (2 to 20 atoms): 8 to 43 s each on 16 vCPUs (AMD EPYC).", "r²SCAN+rVV10 relaxation of a slab in our DFT code, 3 runs (120 to 248 atoms): 203 to 1,285 s each on 16 vCPUs (AMD EPYC).", "r²SCAN+rVV10 single point of a slab in our DFT code, 3 runs (120 to 248 atoms): 74 to 549 s each on 16 vCPUs (AMD EPYC, Intel Xeon).", "HSE06 band edges of Sb₂Se₃, at listed points and over the zone, in our DFT code (20 atoms): 54 s on 16 vCPUs (Intel Xeon).", "HSE06 band edges of PbS, at listed points and over the zone, in our DFT code (2 atoms): 9 s on 16 vCPUs (AMD EPYC).", "HSE06 band edges of PbS over the zone, without and with spin–orbit coupling, each started from r²SCAN, in our DFT code (2 atoms): 54 s on 16 vCPUs (Intel Xeon)."]}